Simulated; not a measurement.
{"reaction": "Co(acac)2 + NH2 → Co(CH3C(O)CHC(CH2)O)(acac) + NH3", "what": "Abstraction in the gas: NH2 takes H from C.", "abbreviations": {"acac": "acetylacetonate, C5H7O2"}, "about": "One reaction of two uncharged molecules in the gas. The first is a precursor for atomic layer or chemical vapour deposition, a fragment of one or the product of its earlier exchanges, and the other a co-reactant, etchant, by-product or radical that it may meet. Such reactions run where doses overlap, and are only analogues of those on a surface. The reaction was listed by rule, so the same pair may react faster in another way, and its molecules may never have been made. Each is taken as a monomer, though some, such as BH3 and many of Al's, dimerise. Formulas show which atoms are joined, and no multiple bonds.", "method": {"program": "PySCF 2.15.1, in Gaussian basis sets with density fitting. Elements beyond Kr have scalar-relativistic core potentials, and lighter ones no relativity.", "search": "The learned potential OrbMol-v2 searched each molecule's shapes, conformers and spins. It sought the path from random guesses with the bonds half made, and by drawing the free molecules together, and followed each saddle down on both sides. Isomers of one complex are taken to interconvert freely.", "structures": "The lowest few forms of each molecule and the lowest path's saddles were relaxed in ωB97X-D3(BJ), in def2-TZVP with def2-SVP on C and H. So were that path's intermediates, and the reactants' complex and the deepest one where the potential binds them by over 34 kJ/mol, in one whole spin. That functional also gave the harmonic vibrations (by finite differences), the dipoles, the Mayer bond orders and the Hirshfeld charges, whose free atoms are spherical, spin-restricted Hartree–Fock ones.", "energies": "Single points on those structures in def2-TZVPD, with no counterpoise correction. ωB97M-V is the main method, and each molecule has the spin that is lowest in it. Open shells are unrestricted, and so is a singlet saddle, pair's complex or molecule with a partly filled d shell, where ωB97X-D3(BJ) finds that lower. Those states were tested for stability only in that functional, from which the others start. The d⁰ molecules of Cr, Ru and Os were tested too, unless a doubt says otherwise, but are taken as open shells only where all four functionals prefer that by 8 kJ/mol or more, since exact exchange favours it. Other singlet molecules are restricted and untested. r²SCAN has no exact exchange, and usually puts barriers too low. Spin–orbit coupling is left out, but for the levels of free O, OH and halogen atoms, which are from separate first-order PBE0 runs in our DFT code.", "thermal_terms": "Ideal gases at 1 bar, of rigid rotors with unscaled harmonic vibrations, each in one conformer. The entropy of modes under about 100 cm⁻¹ is damped by Grimme's formula. All the methods share these terms.", "rates": "Transition-state theory from the free reactants over each saddle, with Eckart's tunnelling. That is in series with their meeting, as hard spheres 5 Å across, and with the products' parting, by detailed balance with such a meeting (or for a single product, with its falling apart at kT/h). They're forward rates, in the limit of high pressure, with any complex in a steady state. An error of 10 kJ/mol changes one eightfold at 300 °C. The shared entropies' error can be tenfold too, and isn't in the spread."}, "known_errors": ["Against measurements on small molecules, ωB97M-V missed three of our five marks. Its reaction enthalpies are off by 7 kJ/mol on average (8%) in 27 cases with no transition metal, which passed, and by 20 (24%) in 14 with one, which missed. Its 16 rates of abstraction are off threefold on average, which passed. Its 12 other rates are off twentyfold, and their changes between like cases by 106%, which missed. The worst are its only two of transition metals: Ti(NMe2)4 with NH3 is ten million times too slow, for no known reason, and Fe(CO)4 with H2, which changes spin, 20,000 times too fast. Its 20 activation energies are off by 7 kJ/mol (42%), which missed. In that order CCSD(T), which lacks that Ti case, is off by 6%, 16%, elevenfold, eightfold and 21%. Four more cases have no calculated rate. Nearly all the rates are of silanes and germanes, and none is of Mo, W, Ru, Rh or Ir, nor of an exchange between centres, a silylation, an addition to an oxo or a transfer of O.", "In 47 random cases with a rate, most of them small, a separate search from other random starts gave one over ten times higher in 1 (2%), by 300,000 times, and over ten times lower in 2.", "DFT refines only the potential's lowest saddle for a stage, unless that fails. "], "molecules": {"Co(acac)2": {"spin": "quartet", "reacting_bonds": ["C–H 1.10 Å, order 0.95"], "charges_e": ["Co +0.43", "C -0.12"], "dipole_D": 0.01, "symmetry_number": 4}, "NH2": {"spin": "doublet", "dipole_D": 1.95, "symmetry_number": 2}, "Co(CH3C(O)CHC(CH2)O)(acac)": {"spin": "quintet", "charges_e": ["Co +0.42"], "dipole_D": 0.53, "symmetry_number": 1}, "NH3": {"spin": "singlet", "reacting_bonds": ["N–H 1.01 Å, order 1.00"], "charges_e": ["N -0.33"], "dipole_D": 1.7, "symmetry_number": 3}}, "reaction_enthalpy_at_298_K_kJ_mol": {"ωB97M-V": -53.1, "PW6B95-D3(BJ)": -58.6, "PBE0-D3(BJ)": -57.4, "r²SCAN-D4": -63.0, "range": "9.9 kJ/mol, 17% of their mean size", "signs": "agree"}, "of_which_zero_point_kJ_mol": 5.2, "reaction_entropy_at_298_K_J_mol_K": 1.5, "ωB97M-V_reaction_free_energy_at_1_bar_kJ_mol": {"100 °C": -53.9, "200 °C": -54.4, "300 °C": -55.0, "400 °C": -55.6}, "paths": [{"whole_spin": "quintet", "tries": 224, "path": "The lowest found. A lower one may exist.", "stages": [{"saddle_between": "the reactants' complex and the products' complex, by descents on the potential, whose saddle is like this one", "imaginary_mode_cm-1": "1773i", "enthalpy_over_the_free_reactants_at_298_K_kJ_mol": {"ωB97M-V": 27.1, "PW6B95-D3(BJ)": 17.3, "PBE0-D3(BJ)": 9.3, "r²SCAN-D4": 0.1, "range": "27.0 kJ/mol, 201% of their mean size", "signs": "too near zero to tell"}, "of_which_zero_point_kJ_mol": -1.9, "entropy_at_298_K_J_mol_K": -132.7, "parting": ["C–H 1.29 Å, order 0.59"], "forming": ["N–H 1.31 Å, order 0.48"], "charge_on_the_first_reactants_atoms_e": 0.02, "spin_on_them": 3.43, "structure_Å": "Co 0.00 0.00 0.00; C -1.12 3.65 1.77; H -0.11 3.97 2.07; H -1.78 4.48 1.49; H -1.60 3.22 2.88; C -1.11 2.49 0.85; O -0.17 1.64 1.03; C -2.15 2.37 -0.10; H -2.88 3.18 -0.14; C -2.33 1.31 -1.01; C -3.50 1.34 -1.96; H -3.11 1.29 -2.99; H -4.12 2.24 -1.85; H -4.11 0.44 -1.80; O -1.58 0.28 -1.10; C 3.67 -1.38 -1.58; H 4.27 -0.48 -1.36; H 3.40 -1.33 -2.64; H 4.27 -2.28 -1.39; C 2.41 -1.33 -0.75; O 1.68 -0.31 -0.94; C 2.13 -2.38 0.14; H 2.86 -3.20 0.19; C 1.00 -2.49 0.98; C 0.86 -3.69 1.88; H 0.79 -3.35 2.92; H 1.69 -4.40 1.78; H -0.09 -4.20 1.64; O 0.05 -1.64 1.05; N -2.05 2.51 3.88; H -2.82 2.04 3.41; H -1.31 1.79 3.90"}], "lowest_complexes_found": [{"what": "the products' complex", "enthalpy_over_the_free_reactants_at_298_K_kJ_mol": {"ωB97M-V": -91.3, "PW6B95-D3(BJ)": -91.8, "PBE0-D3(BJ)": -89.8, "r²SCAN-D4": -92.2, "range": "2.4 kJ/mol, 3% of their mean size", "signs": "agree"}, "entropy_at_298_K_J_mol_K": -120.7, "parting": ["C–H 5.98 Å, order 0.00"], "forming": ["N–H 1.01 Å, order 0.98"], "other_bonds_between_the_two": ["Co–N 2.13 Å, order 0.37"], "charge_on_the_first_reactants_atoms_e": -0.09, "spin_on_them": 3.95}, {"what": "the reactants' complex", "enthalpy_over_the_free_reactants_at_298_K_kJ_mol": {"ωB97M-V": -51.0, "PW6B95-D3(BJ)": -58.5, "PBE0-D3(BJ)": -62.7, "r²SCAN-D4": -102.3, "range": "51.3 kJ/mol, 75% of their mean size", "signs": "agree"}, "entropy_at_298_K_J_mol_K": -133.9, "parting": ["C–H 1.10 Å, order 0.95"], "forming": ["N–H 4.44 Å, order 0.00"], "other_bonds_between_the_two": ["Co–N 1.85 Å, order 1.02"], "charge_on_the_first_reactants_atoms_e": 0.04, "spin_on_them": 3.42}]}], "rates": {"°C": [100, 200, 300, 400], "log10_rate_constant_cm3_per_molecule_and_s": {"ωB97M-V": [-16.3, -15.7, -15.2, -14.9], "PW6B95-D3(BJ)": [-15.0, -14.7, -14.4, -14.1], "PBE0-D3(BJ)": [-14.1, -13.9, -13.7, -13.5], "r²SCAN-D4": [-13.2, -13.1, -13.1, -13.0], "range": [3.1, 2.6, 2.1, 1.9]}, "ωB97M-V_log10_chance_per_collision": [-7.0, -6.5, -6.1, -5.8], "ωB97M-V_limited_at_300_°C_by": "a saddle", "ωB97M-V_tunnelling_factor_at_the_highest_saddle": [8.0, 3.5, 2.4, 1.9]}, "run_times": ["search over shapes, conformers and spins, with the learned potential OrbMol-v2, 2 runs (28 to 29 atoms): 114 to 211 s each on 16 vCPUs (AMD EPYC, Intel Xeon).", "ωB97X-D3(BJ) relaxations and vibrations, and single points in four functionals, in PySCF, 2 runs (28 to 29 atoms): 11,269 to 13,476 s each on 16 vCPUs (AMD EPYC, Intel Xeon).", "search over shapes, conformers and spins, with the learned potential OrbMol-v2, 2 runs (3 to 4 atoms): 9 to 12 s each on 4 vCPUs (AMD EPYC).", "ωB97X-D3(BJ) relaxations and vibrations, and single points in four functionals, in PySCF, 2 runs (3 to 4 atoms): 12 to 16 s each on 4 vCPUs (AMD EPYC).", "search for a reaction's path, with the learned potential OrbMol-v2, 2 runs (32 atoms): 1,177 to 1,266 s each on 16 vCPUs (AMD EPYC).", "ωB97X-D3(BJ) saddle search and vibrations, and single points in four functionals, in PySCF (32 atoms): 17,267 s on 16 vCPUs (AMD EPYC).", "ωB97X-D3(BJ) relaxation of a complex, its vibrations, and single points in four functionals, in PySCF, 2 runs (32 atoms): 18,744 to 18,775 s each on 16 vCPUs (AMD EPYC)."]}